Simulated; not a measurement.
{"formula": "VPd5Cu2", "space_group": "I4/mmm", "property": "orbital make-up of the electronic states", "method": {"name": "r²SCAN, with Löwdin's projections of the states", "program": "our DFT code", "known_error": "In our tests on 61 crystals, our DFT code and VASP agreed within 0.05 eV on a centre and 1 point on a share nine times in ten, but another choice of orbitals often changes a share by 10 to 60% of itself, and typically moves a centre by 0.1 eV, or by 0.3 for an early metal's d and 0.7 for a metal's p."}, "notes": ["Our DFT code projects the states on free atoms' orbitals, made orthogonal by Löwdin's method, and our own script averages over energy, so counts and shares are approximate.", "A shell's centre is the mean energy of the middle 80% of its filled states, over all its element's atoms, and its marks are the means around their 10% and 90% points. Its count includes its share of the bonds, so a formally empty shell has one too.", "Energies are from the Fermi level, and states are counted down to −12 eV, or −17 for V 3d. A shell may have gaps between its marks, so its centre is a mean and needn't be a level. Weight in a distant band can pull a mark far out, and the centre too.", "Densities of states are of both spins, and are converged to about 5%, except beside narrow peaks and in dips. Those at the Fermi level are averaged over about 0.1 eV, so beside a steep edge they take in its tail.", "The rest of the states lies in shells that aren't named, such as most elements' outer s, or in no orbital, as between the atoms. Most metals' empty p shells aren't projected on, so their neighbours' counts and shares take in part of that weight.", "The remaining notes are on the crystal's structure and ground state.", "r²SCAN can give a metal moments that are too large, or that the real one lacks, and can choose the wrong order."], "values": {"filled_shells": {"V 3d": {"electrons_per_atom": 3.6, "centre_eV": -2.06, "lower_mark_eV": -4.7, "upper_mark_eV": -0.2}, "Pd 4d": {"electrons_per_atom": 9.4, "centre_eV": -2.99, "lower_mark_eV": -4.9, "upper_mark_eV": -0.9}, "Cu 3d": {"electrons_per_atom": 9.8, "centre_eV": -2.24, "lower_mark_eV": -4.0, "upper_mark_eV": -1.0}}, "states_at_the_fermi_level_per_eV_per_atom": 0.63, "mean_states_per_eV_per_atom_in_ranges_from_the_fermi_level": {"−1.5 to 0 eV": 1.4, "−0.3 to 0 eV": 0.69, "0 to 0.3 eV": 0.59, "0 to 1.5 eV": 0.58}, "shares_at_the_fermi_level_percent": {"V 3d": 42, "Pd 4d": 35, "Cu 3d": 7, "the rest": 17}, "states_at_the_fermi_level_per_eV_per_atom_of_its_element": {"V 3d": 2.08, "Pd 4d": 0.35, "Cu 3d": 0.17}}, "structure": {"cell": {"a": 3.925, "c": 14.435}, "sites": [["V", "2a", 0, 0, 0], ["Pd", "2b", 0, 0, 0.5], ["Pd", "8g", 0, 0.5, 0.1303], ["Cu", "4e", 0, 0, 0.2505]], "relaxed_in": "r²SCAN", "starting_structure": "a guess, made by putting other elements into a known structure and scaling its cell"}, "ground_state": {"method": "r²SCAN", "program": "our DFT code", "energy_above_hull_meV_per_atom": 0, "magnetic_order": "antiferromagnetic"}, "notes_on_the_results": {"notes": ["Within 1.5 eV of the Fermi level the density of states, per eV and atom and averaged over about 0.1 eV, is highest (2.28) at −1.35 eV. Within 1.5 eV of the Fermi level it is lowest (0.46) at +0.95 eV."]}, "run_times": {"this_property": ["Our DFT code, r²SCAN single point with density of states, 2 runs (16 atoms, 2,028-point k-mesh for the density of states, spin-polarised): 5.3 min (1,210 k-points) and 6.6 min (7×7×7 k-mesh) on 16 vCPUs."]}}